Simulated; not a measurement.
{"series": "Ordered monolayers: R = ethyl; bare Au(111); 3.92 molecules per nm²", "what_changes": "the head", "about": "These values are gathered from the members' own records, and the series may have further members that aren't given here. A pair of members is compared in the methods that have both. The methods disagree on it if two put it in opposite orders, each by more than any stated margin, and it's otherwise too close to tell if one is within that margin. Signs are counted likewise. A percentage is null where the mean size is within the margin. Agreement between methods doesn't show that they're right.", "quantities": [{"quantity": "the energy of the equation, per molecule, in eV", "methods_and_checks": ["Plane-wave PAW DFT in VASP 6.6.1, at 0 K with no vibrations. rev-vdW-DF2 relaxed the structures, and r²SCAN+rVV10, optB88-vdW and BEEF-vdW are single points on those. These calculations missed our marks against measured monolayers, as their changes of work function are off by 69 to 87%, mostly too negative, and their energies are unchecked. A second, harder search of 55 random layers found a packing over 0.1 eV lower for 3 of them, by up to 0.3 eV (16%). It moved their changes of work function, which depend strongly on the packing, by about 0.14 eV (12%) on average, and by up to 1.6 eV."], "members": [{"member": "R–COOH → RCOO* + ½ H₂", "rev-vdW-DF2": 0.13, "r²SCAN+rVV10": 0.05, "optB88-vdW": 0.01, "BEEF-vdW": 0.45}, {"member": "R–PO(OH)₂ → RPO₃H* + ½ H₂", "rev-vdW-DF2": -0.52, "r²SCAN+rVV10": -0.66, "optB88-vdW": -0.68, "BEEF-vdW": -0.06}, {"member": "R–SH → RS* + ½ H₂", "rev-vdW-DF2": -0.66, "r²SCAN+rVV10": -0.73, "optB88-vdW": -0.67, "BEEF-vdW": -0.18}], "agreement": {"margin": 0.1, "all methods": {"on_each_member's_sign": {"agree": 1, "disagree": 0, "too_close_to_tell": 2}, "on_each_pair's_order": {"agree": 2, "disagree": 0, "too_close_to_tell": 1}}, "r²SCAN+rVV10 against rev-vdW-DF2": {"on_each_member's_sign": {"agree": 2, "disagree": 0, "too_close_to_tell": 1}, "on_each_pair's_order": {"agree": 2, "disagree": 0, "too_close_to_tell": 1}, "mean_difference": -0.0967, "mean_absolute_difference_as_percent_of_the_mean_size": 22.1, "mean_absolute_difference_in_changes_between_members_as_percent_of_their_mean_size": 8.9}, "optB88-vdW against rev-vdW-DF2": {"on_each_member's_sign": {"agree": 2, "disagree": 0, "too_close_to_tell": 1}, "on_each_pair's_order": {"agree": 2, "disagree": 0, "too_close_to_tell": 1}, "mean_difference": -0.0967, "mean_absolute_difference_as_percent_of_the_mean_size": 22.1, "mean_absolute_difference_in_changes_between_members_as_percent_of_their_mean_size": 19.0}, "BEEF-vdW against rev-vdW-DF2": {"on_each_member's_sign": {"agree": 2, "disagree": 0, "too_close_to_tell": 1}, "on_each_pair's_order": {"agree": 3, "disagree": 0}, "mean_difference": 0.42, "mean_absolute_difference_as_percent_of_the_mean_size": 96.2, "mean_absolute_difference_in_changes_between_members_as_percent_of_their_mean_size": 20.3}}}, {"quantity": "the change of work function, in eV", "methods_and_checks": ["Plane-wave PAW DFT in VASP 6.6.1, at 0 K with no vibrations. rev-vdW-DF2 relaxed the structures, and r²SCAN+rVV10, optB88-vdW and BEEF-vdW are single points on those. These calculations missed our marks against measured monolayers, as their changes of work function are off by 69 to 87%, mostly too negative, and their energies are unchecked. A second, harder search of 55 random layers found a packing over 0.1 eV lower for 3 of them, by up to 0.3 eV (16%). It moved their changes of work function, which depend strongly on the packing, by about 0.14 eV (12%) on average, and by up to 1.6 eV."], "members": [{"member": "R–COOH → RCOO* + ½ H₂", "rev-vdW-DF2": -0.88, "r²SCAN+rVV10": -0.76, "optB88-vdW": -0.82, "BEEF-vdW": -0.63}, {"member": "R–PO(OH)₂ → RPO₃H* + ½ H₂", "rev-vdW-DF2": -0.75, "r²SCAN+rVV10": -0.61, "optB88-vdW": -0.68, "BEEF-vdW": -0.51}, {"member": "R–SH → RS* + ½ H₂", "rev-vdW-DF2": -1.4, "r²SCAN+rVV10": -1.32, "optB88-vdW": -1.34, "BEEF-vdW": -1.17}], "agreement": {"margin": 0.3, "all methods": {"on_each_member's_sign": {"agree": 3, "disagree": 0}, "on_each_pair's_order": {"agree": 2, "disagree": 0, "too_close_to_tell": 1}}, "r²SCAN+rVV10 against rev-vdW-DF2": {"on_each_member's_sign": {"agree": 3, "disagree": 0}, "on_each_pair's_order": {"agree": 2, "disagree": 0, "too_close_to_tell": 1}, "mean_difference": 0.113, "mean_absolute_difference_as_percent_of_the_mean_size": 11.2, "mean_absolute_difference_in_changes_between_members_as_percent_of_their_mean_size": 9.2}, "optB88-vdW against rev-vdW-DF2": {"on_each_member's_sign": {"agree": 3, "disagree": 0}, "on_each_pair's_order": {"agree": 2, "disagree": 0, "too_close_to_tell": 1}, "mean_difference": 0.0633, "mean_absolute_difference_as_percent_of_the_mean_size": 6.3, "mean_absolute_difference_in_changes_between_members_as_percent_of_their_mean_size": 1.5}, "BEEF-vdW against rev-vdW-DF2": {"on_each_member's_sign": {"agree": 3, "disagree": 0}, "on_each_pair's_order": {"agree": 2, "disagree": 0, "too_close_to_tell": 1}, "mean_difference": 0.24, "mean_absolute_difference_as_percent_of_the_mean_size": 23.8, "mean_absolute_difference_in_changes_between_members_as_percent_of_their_mean_size": 3.1}}}]}